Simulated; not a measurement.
{"subject": "Segregation of Ta to the Σ3 (112)[1-10] symmetric tilt boundary of Mo (bcc)", "series": ["Guests at the Σ3 (112)[1-10] symmetric tilt boundary of Mo (bcc), in which the guest changes", "Ta at the grain boundaries of Mo (bcc), in which the boundary changes", "Ta at the Σ3 (112)[1-10] symmetric tilt boundary of bcc metals, in which the host changes"], "method": "Plane-wave PAW r²SCAN, at a cutoff of 450 eV, with no spin–orbit coupling, zero-point energy or entropy. The periodic cell has 120 sites and one guest for every 0.73 nm² of the boundary, 8.9 Å from its images. Its size is fixed, and its second boundary, whose atoms are held, is 12.9 Å away. The learned potential PET-MAD proposed forms at the boundary from 18 starts. r²SCAN relaxed 3 of those forms, mostly the likeliest to be lowest. The perfect crystal, in a cell of 128 sites, was searched likewise. The starts had the guest both on sites and in holes, and an atom that it replaces goes to the perfect crystal. A guest beside a vacancy wasn't tried, and a large one may lie lower there. Relaxations ran to 0.015 eV/Å, looser than the program's default, on 6 k-points with a Gaussian smearing of 0.25 eV. Each energy is a single point on 30 k-points, at a smearing of 0.15 eV, with a search for lower electronic states, extrapolated to no smearing. In those the program solves a few k-points and interpolates to the rest, which isn't its default, and the search's trials take a coarser mesh. The other cells' meshes are about as dense. The other methods are such single points on r²SCAN's lowest structures, scaled to their own volume of Mo: PBEsol (300 eV, lengths × 0.9932) and RPBE (300 eV, lengths × 1.008). Neighbours are an element's atoms up to 1.25 times as far as its nearest. A segregation energy is a form's energy less that of the guest's lowest form in the perfect crystal, so a negative one means that the boundary binds it. Whether the guest would dissolve or precipitate isn't tested.", "known_errors": "In our tests on 14 cases in metals, twice the area moved the lowest segregation energy by 0.04 eV on average (6% of the mean size, and at most 0.20 eV), and the change in the work of separation by 0.05 eV on average (5% of the mean size, and at most 0.39 eV). Harder searches on other potentials found a form over 0.05 eV lower, in the bulk or at the boundary, in none of 40 random cases, and on the faces in 1 of 40.", "lab_check": "This sort missed its lab check, of segregation energies in metals. Differences between guests' enthalpies in one metal were off by 0.43 eV, or 139% of their measured size. The median of three of our higher-energy boundaries stood for a polycrystal. Ours is the lowest site's energy at 0 K, while a measurement is made hot, and averages over many sites.", "clean_boundary": {"method": "r²SCAN", "crystal": "bcc", "sigma": 3, "disorientation_deg": 60.0, "energy_J_m2": 0.627, "excess_volume_A": 0.07, "work_of_separation_J_m2": 5.64, "roomiest_hole_radius_A": 1.95, "roomiest_hole_radius_in_the_bulk_A": 1.76, "repeat_in_coincidence_cells": 1, "found_by": "A search of 3,682 trials on interatomic potentials, ranked by the learned PET-MAD, varied the grains' slide, the boundary's number of atoms and its repeat, at the crystal's composition. r²SCAN relaxed the lowest candidates, and this is the lowest of those that ended soundly, or the simplest that ties with it."}, "in_the_perfect_crystal": [{"form": "in place of Mo", "r²SCAN": {"site_without_the_guest": {"neighbours": "14 Mo at a mean 2.91 Å", "Voronoi_volume_A3": 15.6}, "guest_to_neighbours_A": {"Mo": [2.75, 2.75, 2.75, 2.75, 2.75, 2.75, 2.75, 2.75, 3.15, 3.15, 3.15, 3.15, 3.15, 3.15]}, "guest_Voronoi_volume_A3": 15.9, "largest_move_of_the_host_A": 0.02, "guest_Bader_charge_e": 0.61}}], "at_the_boundary": [{"form": "in place of Mo, on the plane (the roomiest site)", "such_places_per_nm2": 8.22, "r²SCAN": {"site_without_the_guest": {"neighbours": "14 Mo at a mean 2.94 Å", "Voronoi_volume_A3": 16.2}, "guest_to_neighbours_A": {"Mo": [2.76, 2.77, 2.78, 2.78, 2.79, 2.79, 2.79, 2.8, 3.17, 3.17, 3.17, 3.17, 3.19, 3.19]}, "guest_Voronoi_volume_A3": 16.5, "largest_move_of_the_host_A": 0.04, "guest_Bader_charge_e": 0.61, "segregation_energy_eV": 0.03}}, {"form": "in place of Mo, 2.6 Å from the plane (the tightest site)", "such_places_per_nm2": 16.45, "r²SCAN": {"site_without_the_guest": {"neighbours": "14 Mo at a mean 2.91 Å", "Voronoi_volume_A3": 15.6}, "guest_to_neighbours_A": {"Mo": [2.73, 2.74, 2.74, 2.75, 2.75, 2.76, 2.76, 2.79, 3.14, 3.15, 3.15, 3.15, 3.16, 3.18]}, "guest_Voronoi_volume_A3": 16.0, "largest_move_of_the_host_A": 0.04, "guest_Bader_charge_e": 0.61, "segregation_energy_eV": 0.1}}, {"form": "in place of Mo, 1.4 Å from the plane", "such_places_per_nm2": 16.45, "r²SCAN": {"site_without_the_guest": {"neighbours": "13 Mo at a mean 2.89 Å", "Voronoi_volume_A3": 15.9}, "guest_to_neighbours_A": {"Mo": [2.73, 2.74, 2.74, 2.75, 2.75, 2.77, 2.8, 2.8, 3.13, 3.15, 3.15, 3.16, 3.16]}, "guest_Voronoi_volume_A3": 16.3, "largest_move_of_the_host_A": 0.06, "guest_Bader_charge_e": 0.58, "segregation_energy_eV": 0.16}}], "lowest_form": {"segregation_energy_eV": {"r²SCAN": 0.03, "PBEsol": 0.04, "RPBE": 0.03}, "agreement": "In r²SCAN, PBEsol and RPBE the value is within 0.05 eV of zero."}, "cohesion": {"method": "The cell is parted at the weakest cut that was found for the clean boundary (others may be as weak) by 13 Å of vacuum, with a dipole correction, and relaxed. The change in the work of separation is the guest's energy on the faces less that in its lowest form at the boundary (Rice and Wang's measure), so a positive one strengthens it and a negative one embrittles it. This is ideal brittle parting, with no plasticity, and it matters only as far as the guest gathers there. r²SCAN relaxed 3 of the potential's forms on the faces.", "lab_check": "This sort passed its lab check, of the sign of a guest's effect on cohesion in metals. Most of those measurements are loose, and the size of the change is unchecked.", "with_the_guest_in_its_lowest_form_on_or_just_under_either_face": {"form": "in place of Mo, 2.4 Å beneath the outermost plane of a face", "r²SCAN": {"site_without_the_guest": {"neighbours": "11 Mo at a mean 2.81 Å", "Voronoi_volume_A3": 15.3}, "guest_to_neighbours_A": {"Mo": [2.59, 2.74, 2.75, 2.75, 2.75, 2.77, 2.77, 2.77, 3.04, 3.12, 3.12, 3.16, 3.16, 3.16]}, "guest_Voronoi_volume_A3": 15.6, "largest_move_of_the_host_A": 0.09, "guest_Bader_charge_e": 0.7, "change_in_work_function_eV": 0.02, "segregation_energy_eV": 0.02}, "change_in_work_of_separation_eV_per_guest": {"r²SCAN": -0.01, "PBEsol": -0.03, "RPBE": -0.01}, "at_this_coverage": {"r²SCAN": {"J_m2": 0.0, "percent_of_the_clean_work": 0.0}}, "agreement": "In r²SCAN, PBEsol and RPBE the value is within 0.05 eV of zero."}, "with_the_guest_left_where_that_cut_finds_it": {"form": "in place of Mo, in the outermost plane of a face", "r²SCAN": {"site_without_the_guest": {"neighbours": "8 Mo at a mean 2.80 Å"}, "guest_to_neighbours_A": {"Mo": [2.61, 2.71, 2.71, 2.73, 2.76, 3.07, 3.07, 3.11]}, "largest_move_of_the_host_A": 0.03, "guest_Bader_charge_e": 0.31, "change_in_work_function_eV": -0.05, "segregation_energy_eV": 0.24}, "change_in_work_of_separation_eV_per_guest": {"r²SCAN": 0.21, "PBEsol": 0.12, "RPBE": 0.19}, "at_this_coverage": {"r²SCAN": {"J_m2": 0.05, "percent_of_the_clean_work": 0.8}}, "agreement": "The methods agree on the sign. In r²SCAN, PBEsol and RPBE it raises the work of this parting, which isn't the easiest. They span 0.09 eV, or 43% of the largest."}}, "structure": {"about": "The lowest form at the boundary, relaxed in r²SCAN, in Å, from the guest outwards. The boundary is normal to z.", "cell": [[8.912, 0.0, 0.0], [4.456, 8.186, 0.0], [0.0, 0.0, 25.87]], "atoms": "Ta 0.00 0.00 0.00; Mo 0.00 -2.76 0.00; Mo 0.00 2.77 0.00; Mo 0.00 -0.90 2.63; Mo 0.00 -0.90 -2.63; Mo 2.24 0.94 1.37; Mo -2.24 0.94 1.37; Mo -2.24 0.95 -1.37; Mo 2.25 0.94 -1.37; Mo -2.23 -1.80 -1.36; Mo 2.23 -1.80 -1.36; Mo 2.23 -1.80 1.36; Mo -2.23 -1.80 1.36; Mo 0.00 1.83 2.62; Mo 0.00 1.83 -2.62; Mo 4.45 0.01 0.00; Mo 0.00 -3.63 -2.62; Mo 0.00 -3.63 2.62; Mo 2.23 3.66 1.36; Mo -2.23 0.03 3.90; Mo -2.23 3.66 1.36; Mo -2.23 0.03 -3.91; Mo 2.24 0.03 3.90; Mo -2.23 3.67 -1.36; Mo 2.24 0.03 -3.91; Mo 2.23 3.67 -1.36; Mo -4.46 -2.71 0.00; Mo 4.45 2.74 0.00; Mo -2.23 -2.70 -3.90; Mo -2.23 -2.70 3.90; Mo -4.45 -0.90 -2.62; Mo -4.46 -0.90 2.62; Mo 2.23 -2.70 -3.90; Mo 2.23 -2.70 3.90; Mo 0.00 0.94 5.18; Mo 0.01 0.94 -5.19; Mo -2.22 2.76 3.91; Mo -2.22 2.76 -3.91; Mo 2.23 2.76 3.91; Mo 2.23 2.76 -3.91; Mo 0.00 -1.79 5.18; Mo 0.01 -1.79 -5.18; Mo 4.46 1.83 2.61; Mo 4.46 1.83 -2.61; Mo -4.45 -3.62 -2.62; Mo -4.45 -3.63 2.62; Mo 0.00 3.66 5.18; Mo 0.01 3.66 -5.18; Mo -2.22 -0.89 6.47; Mo 4.46 0.93 5.18; Mo -2.22 -0.89 -6.47; Mo 2.23 -0.89 6.47; Mo 4.46 0.94 -5.18; Mo 2.23 -0.89 -6.47; Mo -4.45 -1.79 -5.18; Mo -4.45 -1.80 5.18; Mo -2.22 1.84 6.47; Mo -2.22 1.84 -6.47; Mo 2.23 1.84 6.47; Mo 2.23 1.84 -6.47; Mo -2.22 -3.61 6.47; Mo -2.22 -3.61 -6.47; Mo 2.23 -3.61 6.47; Mo 2.23 -3.61 -6.47; Mo 4.46 3.66 5.18; Mo 4.46 3.66 -5.18; Mo 0.01 0.02 7.76; Mo 0.01 0.02 -7.76; Mo 0.01 -2.71 7.76; Mo 0.01 -2.71 -7.76; Mo 0.01 2.75 7.76; Mo 0.01 2.75 -7.76; Mo 4.46 0.02 7.76; Mo 4.46 0.02 -7.76; Mo -4.45 -2.71 7.76; Mo -4.45 -2.71 -7.76; Mo -2.22 0.93 9.04; Mo 2.23 0.93 9.04; Mo -2.22 0.93 -9.04; Mo 2.24 0.93 -9.04; Mo 4.46 2.75 7.76; Mo 4.46 2.75 -7.76; Mo -2.22 -1.80 9.04; Mo -2.22 -1.80 -9.04; Mo 2.23 -1.80 9.04; Mo 2.23 -1.80 -9.04; Mo -2.22 3.65 9.04; Mo 2.23 3.65 9.04; Mo -2.22 3.65 -9.04; Mo 2.23 3.65 -9.04; Mo 0.01 -0.88 10.32; Mo 0.01 -0.88 -10.33; Mo 0.01 1.85 10.32; Mo 0.01 1.85 -10.33; Mo 0.01 -3.61 10.32; Mo 0.01 -3.61 -10.33; Mo -4.45 -0.88 10.32; Mo -4.45 -0.88 -10.33; Mo 4.46 1.85 10.32; Mo 4.46 1.85 -10.33; Mo -2.22 0.02 11.58; Mo -2.22 0.02 -11.58; Mo 2.24 0.02 11.58; Mo 2.24 0.02 -11.58; Mo -4.45 -3.61 10.32; Mo -4.45 -3.61 -10.33; Mo -2.22 -2.71 11.58; Mo -2.22 -2.71 -11.58; Mo 2.24 -2.71 11.58; Mo 2.24 -2.71 -11.58; Mo -2.22 2.75 11.58; Mo -2.22 2.75 -11.58; Mo 2.24 2.75 11.58; Mo 2.24 2.75 -11.58; Mo 0.01 0.95 12.93; Mo 0.01 -1.78 12.93; Mo 0.01 3.68 12.93; Mo 4.47 0.95 12.93; Mo -4.45 -1.78 12.93; Mo 4.47 3.68 12.93"}, "run_times": ["relaxations with the learned potential PET-MAD, which propose the guest's sites, 3 runs (120 to 128 atoms): 95 to 264 s each on 16 vCPUs (AMD EPYC).", "r²SCAN relaxation, 9 runs (120 to 129 atoms): 153 to 1,022 s each on 8 vCPUs (AMD EPYC).", "r²SCAN single point, with a search for lower electronic states, in the DFT code, 2 runs (120 to 128 atoms): 340 to 486 s each on 16 vCPUs (AMD EPYC).", "r²SCAN single point, with a search for lower electronic states, in the DFT code, 8 runs (120 to 128 atoms): 33 to 77 s each on one H200.", "PBEsol stresses of the perfect crystal, for its lattice, in the DFT code (1 atoms): 5 s on 16 vCPUs (AMD EPYC).", "PBEsol single point, with a search for lower electronic states, in the DFT code, 4 runs (120 to 128 atoms): 24 to 33 s each on one H200.", "PBEsol single point, with a search for lower electronic states, in the DFT code, 2 runs (120 to 128 atoms): 144 to 208 s each on 16 vCPUs (AMD EPYC).", "RPBE stresses of the perfect crystal, for its lattice, in the DFT code (1 atoms): 4 s on 16 vCPUs (AMD EPYC).", "RPBE single point, with a search for lower electronic states, in the DFT code, 3 runs (120 to 128 atoms): 18 to 29 s each on one H200.", "RPBE single point, with a search for lower electronic states, in the DFT code, 2 runs (120 to 128 atoms): 100 to 302 s each on 16 vCPUs (AMD EPYC).", "r²SCAN relaxation, in which at least one calculation stopped for want of memory, 5 runs: 344 to 960 s each on 8 vCPUs (AMD EPYC).", "r²SCAN relaxation (120 atoms): 177 s on 16 vCPUs (AMD EPYC).", "r²SCAN relaxation, 3 runs (120 atoms): 13 to 17 s each on one H200.", "r²SCAN relaxation (120 atoms): 20 s on one H100.", "RPBE single point, with a search for lower electronic states, in the DFT code, 2 runs (120 atoms): 31 to 37 s each on one H100.", "PBEsol single point, with a search for lower electronic states, in the DFT code (120 atoms): 34 s on one H100."]}